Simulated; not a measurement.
{"property": "segregation of a dopant, solute or vacancy to a planar fault", "host": "AlN", "host_structure": "wurtzite", "fault": "prismatic stacking fault on (1 1 -2 0), with a shift of 1/2[1 -1 0 1]", "guest": "Sb on a site of Al, neutral", "series": ["Guests on sites of Al at the prismatic stacking fault on (1 1 -2 0), with a shift of 1/2[1 -1 0 1] in wurtzite AlN"], "definition": "A segregation energy is that of the cell with the guest at a site, less that with it at the reference, 11.8 Å from the fault's middle. A negative one means that the fault binds the guest. The record is for this charge alone, which needn't be the stable one.", "method": "r²SCAN, with plane waves and PAW, in a fixed periodic cell of 480 sites, in which the faults lie 23 Å apart and the guest 14.7 Å from its images. The learned potential PET-MAD, which knows no charge, relaxed 24 starts, with the guest or its neighbours pushed off each site. r²SCAN relaxed every atom, from each ideal site, and from six pushes of the guest or a neighbour, shaken and without symmetry. The plane waves faded out smoothly about a cutoff of 510 eV, with Gaussian smearing of 0.01 eV, and energies are taken to zero width. The k-mesh was 2×2×1, shifted off Γ. The DFT code's search for lower electronic states ran on each final structure, and included magnetic ones. HSE06 and PBEsol repeated the main sites as single points on r²SCAN's structures, at 480 and 480 eV. The structures were scaled by 1.002 for PBEsol, which brings the pure host to that functional's own volume. There is no spin–orbit coupling, and no vibration or temperature. Neighbours are listed out to 2.30 Å, or to 1.22 times the nearest one's distance if that is more. Each site was also relaxed with each of its four neighbours pushed away in turn.", "known_errors": "No segregation energy has been checked against a measurement. Wider or longer cells moved ten guests' energies by 0.003 eV (3%) on average, and at most by 0.019. A search with about three times the starts, and harder shakes, changed one of 32 cases drawn at random by over 0.01 eV: an interstitial H, by 0.08. None of those guests had a lone pair.", "doubts": ["Some of these results are doubtful; see the notes after them."], "segregation_energy_on_the_site_nearest_the_fault's_middle_eV": {"r2SCAN": -1.719, "HSE06": -1.661, "PBEsol": -1.519}, "sites": [{"height_ang": -0.9, "segregation_energy_eV": {"r2SCAN": -1.719, "HSE06": -1.661, "PBEsol": -1.519}, "r2SCAN": {"without_the_guest": {"neighbours_ang": "1 N at 1.863, 2 N at 1.898, 1 N at 1.947", "bader_charge_e": 2.49}, "neighbours_ang": "1 N at 2.061, 1 N at 2.066, 1 N at 2.109", "move_off_the_site_ang": 0.97, "bader_charge_e": 1.44, "gap_on_a_mesh_that_misses_the_band_edges_eV": 3.24}}, {"height_ang": -2.42, "segregation_energy_eV": {"HSE06": -0.002, "PBEsol": 0.007}, "r2SCAN": {"without_the_guest": {"neighbours_ang": "1 N at 1.845, 1 N at 1.879, 2 N at 1.895", "bader_charge_e": 2.5}, "neighbours_ang": "1 N at 2.060, 1 N at 2.101, 1 N at 2.134, 1 N at 2.149", "move_off_the_site_ang": 0.42, "bader_charge_e": 1.39, "gap_on_a_mesh_that_misses_the_band_edges_eV": 2.71}}, {"height_ang": -3.98, "segregation_energy_eV": {"r2SCAN": 0.001}, "r2SCAN": {"without_the_guest": {"neighbours_ang": "3 N at 1.889, 1 N at 1.899", "bader_charge_e": 2.5}, "neighbours_ang": "2 N at 2.089, 1 N at 2.098", "move_off_the_site_ang": 0.08, "bader_charge_e": 1.51, "gap_on_a_mesh_that_misses_the_band_edges_eV": 2.62}}, {"height_ang": -5.53, "segregation_energy_eV": {"r2SCAN": 0.006}, "r2SCAN": {"without_the_guest": {"neighbours_ang": "3 N at 1.888, 1 N at 1.900", "bader_charge_e": 2.5}, "neighbours_ang": "3 N at 2.088", "move_off_the_site_ang": 0.08, "bader_charge_e": 1.5, "gap_on_a_mesh_that_misses_the_band_edges_eV": 2.65}}, {"height_ang": -10.19, "segregation_energy_eV": {"r2SCAN": -0.001}, "r2SCAN": {"without_the_guest": {"neighbours_ang": "3 N at 1.888, 1 N at 1.900", "bader_charge_e": 2.5}, "neighbours_ang": "3 N at 2.089", "move_off_the_site_ang": 0.08, "bader_charge_e": 1.5, "gap_on_a_mesh_that_misses_the_band_edges_eV": 2.67}}, {"height_ang": 11.75, "role": "the reference", "stands_at_eV": 0.0, "r2SCAN": {"without_the_guest": {"neighbours_ang": "3 N at 1.888, 1 N at 1.900", "bader_charge_e": 2.5}, "neighbours_ang": "3 N at 2.089", "move_off_the_site_ang": 0.08, "bader_charge_e": 1.5, "gap_on_a_mesh_that_misses_the_band_edges_eV": 2.67}}], "relaxation_volume_at_the_reference_from_the_cell's_pressure_r2SCAN_ang3": 12.5, "clean_fault_r2SCAN": {"energy_mJ_per_m2": 1136, "expansion_along_the_normal_ang": 0.19, "volume_for_each_site_ang3": 10.49}, "perfect_crystal_r2SCAN": {"space_group": "P6_3mc (186)", "unstrained_cell_to_which_the_indices_refer": {"a_ang": 3.107, "b_ang": 3.107, "c_ang": 4.979, "alpha": 90.0, "beta": 90.0, "gamma": 120.0}, "bulk_modulus_at_fixed_shape_and_sites_GPa": 211, "unstrained_gap_eV": 4.91}, "structures_r2SCAN": {"about": "The atoms are those nearest the guest, in Å from it, with z along the fault's normal.", "cell_ang": [[9.958, -10.763, 0.0], [9.958, 10.763, 0.0], [-2.489, 0.0, 23.493]], "at_a_height_of_-0.9_ang": ["Sb 0.000 0.000 0.000", "N 0.855 -0.990 1.592", "N -1.868 -0.800 -0.371", "N 0.783 0.096 -1.956", "Al 0.191 1.922 -2.005", "N 0.815 2.790 -0.495", "Al -2.416 -0.940 1.475", "Al 0.180 0.022 3.013", "Al 0.179 2.698 1.342", "Al 0.180 -2.746 1.367", "Al -2.372 0.068 -1.952", "N 0.825 -2.981 -0.309", "N -1.711 1.840 -1.933", "Al 2.747 -0.947 1.448", "Al 2.684 0.050 -1.905", "N 3.242 -0.818 -0.375", "N -1.720 0.002 2.928", "N -1.727 2.678 1.395"], "at_the_reference": ["Sb 0.000 0.000 0.000", "N 0.809 -1.925 0.000", "N 0.811 0.959 1.669", "N 0.811 0.959 -1.669", "N -2.644 -0.001 0.000", "Al 0.084 2.718 -1.577", "Al 0.084 2.718 1.577", "Al 0.084 -2.724 -1.571", "Al 0.084 -2.724 1.571", "Al 0.084 0.001 -3.148", "Al 0.084 0.001 3.148", "Al -2.571 0.916 1.592", "Al -2.571 0.916 -1.592", "Al -2.571 -1.837 0.000", "N 3.196 -0.001 0.000", "Al 2.686 -1.823 0.000", "Al 2.687 0.909 1.580", "Al 2.687 0.909 -1.580"]}, "notes_on_the_results": {"doubts": ["The guest or a neighbour lies off its site at the reference, and that form feels its images."]}, "run_times": ["r²SCAN relaxation of the perfect crystal, in the DFT code (4 atoms): 10 s on 8 vCPUs (AMD EPYC).", "a search of a boundary's structures on the learned potential PET-MAD (60 atoms): 63 s on 16 vCPUs (AMD EPYC).", "r²SCAN relaxation of a fault, with single points of it and of the perfect crystal, in the DFT code (60 atoms): 410 s on 16 vCPUs (AMD EPYC).", "a search of a guest's sites and forms on the learned potential PET-MAD (480 atoms): 249 s on 32 vCPUs (Intel Xeon).", "r²SCAN runs of the wide cell without a guest, in the DFT code, 2 runs (480 atoms): 8 to 32 s each on one H100.", "r²SCAN relaxation and single point of a guest at one site, in the DFT code, 66 runs (480 atoms): 28 to 71 s each on one H100.", "HSE06 single points on r²SCAN's structures, in the DFT code (480 atoms): 128 s on one H100.", "PBEsol search for the perfect crystal's volume, in the DFT code (4 atoms): 4 s on 8 vCPUs (AMD EPYC).", "PBEsol single points on r²SCAN's structures, in the DFT code, 3 runs (480 atoms): 14 to 15 s each on one H100."]}